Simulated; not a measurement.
{"film": "amorphous In–Ga–Zn oxide (In:Ga:Zn = 1:4:1)", "defect": "a doubly ionised oxygen vacancy", "series": "Oxygen vacancies in whole cells of amorphous In–Ga–Zn oxides, from film to film", "method": "Plane-wave PAW DFT in our DFT code, at the one k-point (¼, ¼, ¼) and at the film's own fixed lattice. r²SCAN found the structures, with the middle of a smooth cutoff at 330 eV in the searches and then at 540 eV. HSE06, DD-PBE0 and HISS are single points at those structures, at 510 eV. DD-PBE0 has 1/ε∞ = 0.294 of exact exchange, by the film's calculated ε∞, and HISS is a double range-separated hybrid. An even number of electrons was relaxed without spin, and then tested for a lower magnetic state in r²SCAN, but not in the hybrids. \"HSE06, relaxed\" has each structure converged again in HSE06. The search alone was at the k-point (½, ½, ½). A site is named by the metals about its O in the perfect film. A vacancy's site is the O's place that is left over when all O are matched to those by the least movement. The vacancy was relaxed at every O, and again with each near O halfway into it. Further starts came from a learned potential, which relaxed nine hard shakes at every O, and annealed the 16 lowest sites for 16 ps at up to 900 K. The neutral vacancy was relaxed at every O and about the lowest ionised forms, with metals drawn together, but had no anneal of its own, which may raise the level. A neutral form counts only if it keeps its electrons, though one that gives them to the conduction band may lie lower. A minimum or a hop wasn't kept if its atoms that move over 0.5 Å (16 or more, for a neutral form) form a chain across the cell, and so join their own images. A glass can relax for good when it's disturbed. So at low or limiting minima the defect was undone and the film relaxed, and any gain of over 0.05 eV was added back there, and at each minimum that is nearer to that film than to the first. That test can miss a gain, so a low site may still owe some of its depth to one. It can also find a gain that a form hadn't taken, which puts that form too high. A vacancy's O was put back in its own place and in other holes, 24 of them for the lowest sites. Hops between those minima were then tried in rounds, the likeliest to carry the flow first, by nudged elastic bands, and each saddle was converged and relaxed down both sides. It gets the lesser of their gains, and lies no lower than either. A converged elastic band also joins its own ends, at its top, and a low one that failed to was run longer, with twice the images. A band can step over a narrow saddle or a gain, or pass through a minimum or a hop that spans the cell, and so may join its ends too low. A minimum's chain across the cell was counted from the first film. But once the search had ended, up to two refused minima of charge +2 were tested further, if they lay over 0.05 eV under the lowest and had no chain as counted from a film that had relaxed for good. Each was kept if it stayed that low after more tests for a gain, and also after allowing for its change against plain vacancies in a cell four times as large. A gain that those tests found was also added back at any kept minimum that is nearer to its film than to every earlier one. The long-range barrier is the top of the lowest way that was found from a site to its own periodic image, over the cell's lowest site, without the zero-point energy. The diffusivity D is that of one defect in equilibrium on the whole periodic network, as the mean of three axes. The search aims at the lowest way in any direction, so D is often that of one channel, which repeats from cell to cell. Rates are from harmonic transition-state theory with quantum modes and no thermal expansion, times Skodje and Truhlar's tunnelling factor for a parabolic barrier. A prefactor is one saddle's rate divided by exp(−barrier/kT), so it includes the zero-point energy, which the barrier leaves out. Every method's rate has r²SCAN's prefactor, in which any other mode within 15 cm⁻¹ of zero counts as 15. The modes are the whole cell's, at the search's settings. A site's share of the time includes its vibrations' free energy, and a rate from the lowest site counts only for that site's share. Only the sites and saddles that matter most were converged at 540 eV, and have their own hybrids and modes. The rest keep the search's energies, moved as those moved on average, though a hybrid can reorder them by a few tenths of an eV. A linear fit of ours, of the hybrids' energies to interatomic distances, then picked any further minima of charge +2 that a hybrid might put under the lowest, and up to three of those were converged too. One was passed over if it lay in another relaxed film, or if its own or a neighbour's undoing showed a gain in r²SCAN, or by that fit one of over half its depth in a hybrid. No value is the fit's. It also picked saddles to converge, where their assumed heights made a hybrid's way across seem too low or too high. A step's free energy is never taken as lower than that of either end. Where unconverged minima more than halved D in that way, the weightiest were converged too. A missed hop would make D too low, and a missed deeper site too high. A real film also has rarer and deeper sites than one cell, and other defects that trap, so fewer defects should move more slowly there. A formation energy has the Fermi level at the same method's conduction edge, with the atoms at rest, counts O from ½O₂ and H from ½H₂, and has Kumagai and Oba's correction for a charge's images, as the mean over the cell's converged structures at that charge. The level is the Fermi level at which the lowest forms that were found at the two charges tie, wherever they lie in the cell. It's counted from that edge, so one in the gap is negative. D is the vacancy's, as the net flow of O that it carries, and not a tracer's. D at the edge is for the Fermi level at the conduction edge, if the ionised vacancy freely becomes the cell's lowest neutral one, which is assumed not to move. That one's hops would raise it, and a lower neutral form would lower it. It leaves out the charge +1, and the change in vibrations between those two. In, Ga and Zn count as bonded to O within 2.65, 2.35 and 2.5 Å, and to H within 2.45, 2.2 and 2.25. A bond to O is broken or made if it passes that by 0.15 Å on both sides.", "film's_making": "The film is modelled by 8 cubic, periodic and stoichiometric cells of 174 atoms, with no surface and no hydrogen of their own. A learned potential cooled each from a melt, at 10 K/ps from 1,900 to 700 K, at no pressure. r²SCAN relaxed the cells to zero pressure, though a cube keeps a shear stress of about 1 GPa, and aged them: it put a vacancy (neutral, and +2) or a proton at each O, or a hydride beside each metal atom, relaxed, undid that and relaxed again, and kept any form that was over 0.04 eV lower with no O–O or metal–metal bond. A wider search can still find lower ones. A sputtered or ALD film isn't made so, and its structure may differ.", "known_errors": "An ionised vacancy's change fills much of so small a cell, so one cell's figures are rough. In six cells of different compositions, r²SCAN's search went on with more starts at every O, about 65% more hops and a longer anneal at 1,000 K. That found a lower way across in three, by 0.10 to 0.32 eV, and moved the barrier by 0.13 eV (root mean square; 9%) and D at 300 °C by 0.9 of a decade. In 12 cells the lowest site and the two weightiest saddles were converged again in a cell eight times as large, in r²SCAN at the lower cutoff and with no new search. The heights of 19 saddles moved by 0.27 eV (root mean square; 19% of the mean barrier), and by up to 0.8, while 5 didn't converge. None of those cells was of lowered density. A minimum that is nearer to several relaxed films than to the first takes the greatest of their gains, which may be too much. At the search's own sites every method takes r²SCAN's gain, which the lowest has in about a third of the cells. Some of a site's depth in a hybrid may be a gain of the film's that r²SCAN lacks. The remaining tests were of single hops in such films. At the full cutoff and with opposite finite differences, 12 hops' r²SCAN prefactors moved by 0.08 of a decade (root mean square; 20%), but the harmonic approximation itself wasn't tested. At the same structures, 31 r²SCAN barriers differed in VASP by 0.05 eV (root mean square; 6%). Against the RPA at the same structures, 36 barriers of defects with H were on average 12% lower in r²SCAN, and 7 to 8% in HSE06 and DD-PBE0, while HISS's scattered by 12%. For 24 of bare vacancies, the root mean square difference was 5% in HSE06 and DD-PBE0, 10% in r²SCAN and 14% in HISS.", "lab_check": "We found no measured barrier or rate that is known to be this defect's, so these values are unchecked. Models of films' anneals and transistors' drift that were built on like calculations have missed their tests against measurements.", "cell": {"name": "cell 8", "atoms": "In12 Ga48 Zn12 O102", "side_Å": 12.8, "film's_density_g/cm³": 5.53, "defects_per_cm³": "5e+20"}, "search": "788 relaxations and 675 tried hops gave 606 minima and 381 saddles that were kept. Of those, 7 sites and 12 tops were converged at 540 eV and kept, which in r²SCAN at 300 °C have 89% of the defect's time and 79% of the resistance. The main ones are given.", "lowest_sites": [{"site": "O 88 (Ga3)", "film's_change": {"furthest_move": "O by 1.48 Å", "move_over_0.5_Å": "6 O, 5 Ga and 2 Zn", "bonds_broken": "1 In–O, 5 Ga–O and 2 Zn–O", "bonds_made": "10 Ga–O and 2 Zn–O"}, "over_the_lowest_eV": {"r²SCAN": 0.0, "HSE06": 0.0, "DD-PBE0": 0.0, "HISS": 0.08, "HSE06, relaxed": 0.0}, "share_of_the_defect's_time_in_r²SCAN": {"100 °C": "39%", "400 °C": "22%"}}, {"site": "O 82 (Ga3)", "film's_change": {"furthest_move": "O by 1.78 Å", "move_over_0.5_Å": "5 O, 2 Ga and 1 Zn", "bonds_broken": "1 In–O, 3 Ga–O and 3 Zn–O", "bonds_made": "8 Ga–O and 2 Zn–O"}, "over_the_lowest_eV": {"r²SCAN": 0.04, "HSE06": 0.05, "DD-PBE0": 0.06, "HISS": 0.2, "HSE06, relaxed": 0.05}, "share_of_the_defect's_time_in_r²SCAN": {"100 °C": "28%", "400 °C": "22%"}}, {"site": "O 132 (Ga3)", "film's_change": {"furthest_move": "Ga by 1.08 Å", "move_over_0.5_Å": "3 Ga, 7 O, 1 Zn and 1 In", "bonds_broken": "1 In–O, 3 Ga–O and 1 Zn–O", "bonds_made": "1 In–O, 2 Ga–O and 1 Zn–O"}, "over_the_lowest_eV": {"r²SCAN": 0.04, "HSE06": 0.03, "DD-PBE0": 0.03, "HISS": 0.0, "HSE06, relaxed": 0.04}, "share_of_the_defect's_time_in_r²SCAN": {"100 °C": "12%", "400 °C": "13%"}}], "lowest_way_across_in_r²SCAN": {"steps": 23, "sites": "O 150 (InGa2), O 172 (InGa2), O 88 (Ga3), O 82 (Ga3), O 142 (In2Ga), O 80 (InGa2), O 142 (In2Ga), O 80 (InGa2), O 132 (Ga3), O 150 (InGa2)"}, "limiting_steps": [{"step": "the film rearranges about the defect", "top": "a saddle", "sites": ["Ga3"], "O_moves_Å": 1.16, "film's_change": {"furthest_move": "O by 1.16 Å", "move_over_0.5_Å": "2 O", "bonds_broken": "1 Ga–O", "bonds_made": "1 Ga–O and 1 Zn–O"}, "moving_O's_metals": "Ga at 1.81 Å (4 O), In at 2.05 Å (6 O)", "atoms_within_3.5_Å_of_the_moving_O_xyz": "O 0.00 0.00 0.00; Ga -1.57 -0.62 0.65; In 1.28 1.61 0.00; Ga -1.55 1.09 -1.49; Ga 1.73 -1.67 0.86; O -2.38 -0.56 -1.03; O 2.71 -0.39 -0.24; O -0.32 2.46 -1.29; O -2.10 0.71 1.85; O 1.23 0.31 -2.61; O -1.32 -2.05 1.71; O 1.34 -2.56 -0.93; O 1.22 -1.08 2.61; O 0.28 2.71 1.70", "imaginary_wavenumber_cm⁻¹": 195, "over_the_lowest_site_eV": {"r²SCAN": 1.08, "HSE06": 1.28, "DD-PBE0": 1.38, "HISS": 1.65, "HSE06, relaxed": 1.29}, "prefactor_from_r²SCAN's_lowest_site_THz": {"100 °C": 11.0, "200 °C": 8.4, "300 °C": 7.2, "400 °C": 6.5}, "share_of_the_network's_resistance_in_r²SCAN": {"100 °C": "62%", "400 °C": "33%"}, "notes": ["Here or in a minimum beside it the film itself has relaxed for good, for which 0.14 eV, from the search, was added to every method's energy."]}, {"step": "O moves into the vacancy", "top": "a saddle", "sites": ["Ga3", "InGa2"], "O_moves_Å": 1.82, "film's_change": {"furthest_move": "O by 1.82 Å", "move_over_0.5_Å": "5 O, 1 Ga and 1 In", "bonds_broken": "1 In–O and 1 Ga–O", "bonds_made": "1 In–O and 2 Ga–O"}, "moving_O's_metals": "Ga at 1.77 Å (4 O), Ga at 1.81 Å (4 O)", "atoms_within_3.5_Å_of_the_moving_O_xyz": "O 0.00 0.00 0.00; Ga -0.33 -0.76 -1.57; Ga 0.33 -1.03 1.45; O -0.11 2.64 0.37; O 0.07 0.32 2.75; Ga 1.63 2.28 -0.12; O -0.05 0.58 -2.84; O -1.26 -1.85 1.88; Ga -0.75 1.95 2.05; O 0.90 -2.16 -1.76; O 2.02 -1.71 1.62; O 2.69 1.30 1.05; In -2.89 -0.68 1.26; O -2.44 1.30 1.86; O -1.66 -1.70 -2.39", "imaginary_wavenumber_cm⁻¹": 71, "over_the_lowest_site_eV": {"r²SCAN": 1.21, "HSE06": 1.32, "DD-PBE0": 1.43, "HISS": 1.71, "HSE06, relaxed": 1.33}, "prefactor_from_r²SCAN's_lowest_site_THz": {"100 °C": 1200.0, "200 °C": 810.0, "300 °C": 670.0, "400 °C": 600.0}, "share_of_the_network's_resistance_in_r²SCAN": {"100 °C": "23%", "400 °C": "10%"}, "sets_the_barrier_in": ["r²SCAN"]}, {"step": "O moves into the vacancy", "top": "a saddle", "sites": ["In2Ga2", "InGa2"], "O_moves_Å": 2.51, "film's_change": {"furthest_move": "O by 2.51 Å", "move_over_0.5_Å": "2 O and 2 Ga", "bonds_broken": "4 Ga–O", "bonds_made": "1 In–O and 1 Ga–O"}, "moving_O's_metals": "Ga at 1.86 Å (5 O), In at 1.98 Å (5 O)", "atoms_within_3.5_Å_of_the_moving_O_xyz": "O 0.00 0.00 0.00; Ga -1.56 -0.99 -0.19; In 1.66 1.04 -0.28; O -2.07 0.21 1.32; O -1.29 -1.15 -2.06; O 0.52 2.43 1.10; In -1.53 2.24 0.62; In -0.58 -1.01 2.54; O -1.22 -2.40 0.96; O 1.32 -1.60 2.04; Ga 1.93 -2.21 0.38; O 2.89 -0.79 -0.67; O -2.65 1.62 -1.24; Ga -2.10 0.45 -2.59; O 1.24 -0.05 -3.18; O 1.37 -2.86 -1.36; O 3.07 1.03 1.32", "imaginary_wavenumber_cm⁻¹": 146, "over_the_lowest_site_eV": {"r²SCAN": 1.34, "HSE06": 1.44, "DD-PBE0": 1.53, "HISS": 1.74, "HSE06, relaxed": 1.44}, "prefactor_from_r²SCAN's_lowest_site_THz": {"100 °C": 400.0, "200 °C": 290.0, "300 °C": 250.0, "400 °C": 230.0}, "share_of_the_network's_resistance_in_r²SCAN": {"100 °C": "1%", "400 °C": "14%"}}, {"step": "O moves into the vacancy", "top": "a saddle", "sites": ["Ga3", "InGa2"], "O_moves_Å": 1.76, "film's_change": {"furthest_move": "O by 1.76 Å", "move_over_0.5_Å": "6 O, 1 Zn, 1 In and 1 Ga", "bonds_broken": "1 In–O, 1 Ga–O and 1 Zn–O", "bonds_made": "2 In–O and 3 Ga–O"}, "moving_O's_metals": "Ga at 1.76 Å (4 O), Ga at 1.80 Å (4 O)", "atoms_within_3.5_Å_of_the_moving_O_xyz": "O 0.00 0.00 0.00; Ga -0.28 -0.63 -1.62; Ga 0.37 -1.03 1.43; O -0.03 2.69 0.28; O 0.14 0.36 2.70; Ga -0.65 1.97 1.95; O -1.23 -1.80 1.90; O 0.00 0.77 -2.83; Ga 1.72 2.38 -0.19; O 0.94 -1.91 -2.17; O 2.08 -1.67 1.57; In -2.82 -0.60 1.22; O 2.76 1.36 0.98; O -2.36 1.39 1.78; O -1.64 -1.58 -2.39", "imaginary_wavenumber_cm⁻¹": 70, "over_the_lowest_site_eV": {"r²SCAN": 1.24, "HSE06": 1.32, "DD-PBE0": 1.4, "HISS": 1.62, "HSE06, relaxed": 1.32}, "prefactor_from_r²SCAN's_lowest_site_THz": {"100 °C": 610.0, "200 °C": 490.0, "300 °C": 440.0, "400 °C": 410.0}, "share_of_the_network's_resistance_in_r²SCAN": {"100 °C": "6%", "400 °C": "4%"}, "sets_the_barrier_in": ["HSE06, relaxed"]}, {"step": "O moves into the vacancy", "top": "a saddle", "sites": ["InGa2", "InGa2"], "O_moves_Å": 1.8, "film's_change": {"furthest_move": "O by 1.80 Å", "move_over_0.5_Å": "3 O, 1 Ga and 1 Zn", "bonds_broken": "1 In–O, 1 Ga–O and 1 Zn–O", "bonds_made": "1 In–O, 1 Ga–O and 1 Zn–O"}, "moving_O's_metals": "Zn at 1.94 Å (4 O), In at 2.14 Å (6 O), In at 2.31 Å (5 O)", "atoms_within_3.5_Å_of_the_moving_O_xyz": "O 0.00 0.00 0.00; Zn -1.32 0.94 1.07; In 0.56 -0.93 -1.84; In 1.11 -1.11 1.69; In -0.54 2.16 -1.74; O 2.15 0.65 1.72; O 1.45 -2.51 0.21; O -1.00 0.21 -2.72; O -0.24 2.56 1.56; Ga 1.53 2.30 1.27; O -2.03 2.41 -0.23; O 1.36 1.45 -2.56; O -2.59 -0.27 1.95; O -0.32 -2.85 -1.81; O 2.67 -1.12 -1.87", "imaginary_wavenumber_cm⁻¹": 54, "over_the_lowest_site_eV": {"r²SCAN": 1.21, "HSE06": 1.37, "DD-PBE0": 1.47, "HISS": 1.74, "HSE06, relaxed": 1.36}, "prefactor_from_r²SCAN's_lowest_site_THz": {"100 °C": 900.0, "200 °C": 660.0, "300 °C": 550.0, "400 °C": 500.0}, "share_of_the_network's_resistance_in_r²SCAN": {"100 °C": "0%", "400 °C": "1%"}, "sets_the_barrier_in": ["HISS"]}, {"step": "the film rearranges about the defect", "top": "a saddle", "sites": ["InGa2"], "O_moves_Å": 1.07, "film's_change": {"furthest_move": "O by 1.14 Å", "move_over_0.5_Å": "3 O and 2 Zn", "bonds_broken": "3 Ga–O and 2 Zn–O", "bonds_made": "1 In–O, 2 Ga–O and 3 Zn–O"}, "moving_O's_metals": "Ga at 1.85 Å (4 O), Ga at 1.86 Å (4 O), Zn at 2.08 Å (4 O)", "atoms_within_3.5_Å_of_the_moving_O_xyz": "O 0.00 0.00 0.00; Ga -0.67 -0.69 -1.58; Ga 0.26 -0.59 1.74; Zn 0.62 1.90 -0.57; O 1.02 1.99 1.34; Ga 2.33 -0.69 -1.21; O -1.32 0.89 -2.25; In -2.48 0.68 1.14; O -2.58 -1.20 0.06; O 0.96 -1.21 -2.44; O 2.43 -1.61 0.38; O -0.11 -2.50 1.54; O 2.08 1.05 -1.83; O -1.22 0.02 2.71; Ga -1.53 -2.81 0.34; O -1.35 -2.41 -1.69; O -1.63 2.66 0.90; O 1.70 -0.62 2.87", "imaginary_wavenumber_cm⁻¹": 82, "over_the_lowest_site_eV": {"r²SCAN": 1.16, "HSE06": 1.32, "DD-PBE0": 1.44, "HISS": 1.78, "HSE06, relaxed": 1.31}, "prefactor_from_r²SCAN's_lowest_site_THz": {"100 °C": 9000.0, "200 °C": 5600.0, "300 °C": 4300.0, "400 °C": 3700.0}, "share_of_the_network's_resistance_in_r²SCAN": {"100 °C": "0%", "400 °C": "1%"}, "sets_the_barrier_in": ["HSE06", "DD-PBE0"]}], "long-range_barrier_eV": {"r²SCAN": 1.21, "HSE06": 1.32, "DD-PBE0": 1.44, "HISS": 1.74, "HSE06, relaxed": 1.32}, "its_range_across_methods": {"eV": 0.53, "percent_of_their_mean": 37}, "that_barrier_plus_the_lowest_site's_formation_energy_eV": {"r²SCAN": 3.9, "HSE06": 4.2, "DD-PBE0": 5.27, "HISS": 5.42, "HSE06, relaxed": 4.26}, "plainly_relaxed_vacancies_over_the_lowest_site_in_r²SCAN_eV": {"least": 0.1, "median": 1.66}, "level_(+2/0)_between_the_lowest_forms,_from_the_conduction_edge_eV": {"r²SCAN": 0.09, "HSE06": -0.1, "DD-PBE0": -0.56, "HISS": -0.39, "HSE06, relaxed": -0.13}, "diffusivity": {"100 °C": {"log10_of_D_in_cm²/s": {"r²SCAN": -16.1, "HSE06": -18.5, "DD-PBE0": -19.8, "HISS": -23.1, "HSE06, relaxed": -18.5}, "range_in_decades": 6.9, "log10_of_D_at_the_edge": {"r²SCAN": -16.1, "HSE06": -20.9, "DD-PBE0": -34.6, "HISS": -33.4, "HSE06, relaxed": -21.6}}, "200 °C": {"log10_of_D_in_cm²/s": {"r²SCAN": -13.1, "HSE06": -14.9, "DD-PBE0": -15.9, "HISS": -18.4, "HSE06, relaxed": -14.8}, "range_in_decades": 5.3, "log10_of_D_at_the_edge": {"r²SCAN": -13.1, "HSE06": -16.6, "DD-PBE0": -27.4, "HISS": -26.4, "HSE06, relaxed": -17.1}}, "300 °C": {"log10_of_D_in_cm²/s": {"HSE06": -12.5, "DD-PBE0": -13.3, "HISS": -15.3, "HSE06, relaxed": -12.4}, "range_in_decades": 4.2}, "400 °C": {"log10_of_D_in_cm²/s": {"r²SCAN": -9.7, "HSE06": -10.8, "DD-PBE0": -11.5, "HISS": -13.2, "HSE06, relaxed": -10.7}, "range_in_decades": 3.5, "log10_of_D_at_the_edge": {"r²SCAN": -9.7, "HSE06": -11.7, "DD-PBE0": -19.2, "HISS": -18.6, "HSE06, relaxed": -12.0}}}, "Arrhenius_fit_of_D": {"activation_energy_eV": {"r²SCAN": 1.07, "HSE06": 1.29, "DD-PBE0": 1.38, "HISS": 1.65, "HSE06, relaxed": 1.29}, "log10_of_D0_in_cm²/s": {"r²SCAN": -1.7, "HSE06": -1.2, "DD-PBE0": -1.1, "HISS": -0.8, "HSE06, relaxed": -1.1}}, "notes": ["The defect was undone at 83 minima of charge +2, and gains of up to 0.14 eV were added back at 69 of all 606."], "run_times": ["rough r²SCAN relaxations of a search, in our DFT code, 227 runs (174 atoms): 60 to 3,826 s each on 4 vCPUs (AMD EPYC, Intel Xeon).", "rough r²SCAN searches for saddles, from guesses or nudged elastic bands, with their descents, in our DFT code, 420 runs (173 atoms): 125 to 5,707 s each on 4 vCPUs (AMD EPYC, Intel Xeon).", "rough r²SCAN searches for saddles, from guesses or nudged elastic bands, with their descents, in our DFT code, 45 runs (173 atoms): 37 to 105 s each on one H200.", "rough r²SCAN relaxations of a search, in our DFT code, 32 runs (174 atoms): 8 to 25 s each on one H200.", "rough r²SCAN nudged elastic bands with twice the images, and their saddles and descents, in our DFT code, 3 runs (173 atoms): 375 to 2,241 s each on 8 vCPUs (AMD EPYC, Intel Xeon).", "r²SCAN relaxation and single point, in our DFT code, 7 runs (173 atoms): 152 to 673 s each on 8 vCPUs (AMD EPYC, Intel Xeon).", "single points in HSE06, DD-PBE0, HISS, with the search for lower states, in our DFT code, 19 runs (173 atoms): 41 to 69 s each on one H100.", "HSE06 relaxation and single point, in our DFT code, 7 runs (173 atoms): 25 to 37 s each on one H100.", "the whole cell's rough r²SCAN force constants, by finite differences, in our DFT code, 19 runs (173 atoms): 135 to 198 s each on one H100.", "r²SCAN saddle search and single point, in our DFT code, 12 runs (173 atoms): 252 to 1,197 s each on 8 vCPUs (AMD EPYC, Intel Xeon).", "HSE06 saddle search and single point, in our DFT code, 12 runs (173 atoms): 26 to 105 s each on one H100.", "the molecule O₂ in each method, in our DFT code (2 atoms): 68 s on one H200."]}